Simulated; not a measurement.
{"property": "how strain changes a point defect's energies", "host": "bixbyite In2O3", "formula": "In2O3", "defect": "Zr on a site of In", "symbol": "Zr_In", "method": "Plane-wave PAW DFT, in a supercell of 160 sites with one k-point away from Γ, Gaussian smearing of 0.01 eV and no symmetry, at 0 K and without vibrations, dispersion or spin–orbit coupling. Each charge starts from its own lowest site, structure and spin, which a search of many sites, rebonded shapes and random moves had found in r²SCAN and HSE06, without strain and with an older build. HSE06 relaxed the atoms to 0.005 eV/Å without strain, and to 0.01 at each strain of the series. DD-r²SCAN and r²SCAN each moved the atoms again, without strain. Each method has its own lattice and elastic constants, and its cutoff's middle is 510 eV in HSE06, 570 eV in DD-r²SCAN and 570 eV in r²SCAN. DD-r²SCAN is a dielectric-dependent global hybrid on r²SCAN, whose 23.2% of exact exchange is the inverse of r²SCAN's optical permittivity. Each relaxed cell was searched for lower electronic states. A strained one starts from the unstrained structure and magnetic order, so another form may come lower under strain. Dipoles come from the stress less the perfect supercell's, averaged over the defect's own symmetry. Charged formation energies have Kumagai and Oba's correction, with r²SCAN's static permittivity and its slope in the strain. Their dipoles take the band edge's own slope, in place of the program's estimated offset.", "known_error": "Against measurements, and as a share of their mean size, HSE06 missed the volumes of 12 dopants in Si, Ge, GaAs and diamond by 20% on average, the pressure shifts of 16 levels in Si, Ge, GaAs and InP by 19%, and the traceless dipoles of 6 defects in Si and diamond by 26%, with every clear sign right. Most of those levels' shifts are largely the band's own. No other host was checked, and so no oxide or nitride.", "definitions": "Strain and stress are positive in tension. The conventional cell's a lies along x and its b in the plane of x and y, and tensors are listed as xx, yy, zz, yz, xz and xy. The elastic dipole is minus the formation energy's slope in the strain, with the atoms' chemical potentials fixed. The relaxation volume is that energy's slope in the pressure, where 1 Å³ is 6.24 meV/GPa. It's the crystal's change of volume at a fixed number of sites. An atom's listed neighbours are only its nearest, and may leave out bonds that are over about a tenth longer. A charged defect's values depend on where its electrons go, and have the Fermi level tied to the valence band's top unless they name the conduction band. Where a strain splits either edge, dipoles and slopes take its mean, while the series takes the highest valence state and the lowest conduction one. Under biaxial strain the crystal is a film on the named plane with a free face, and under uniaxial stress a bar along the named direction with free sides, both by linear elasticity. Slopes are for the printed orientation under each equivalent plane or direction. The series takes at each sign the one that lowers the energy most, as if the defect could turn. The values hold only for the printed form and its copies under the host's symmetry. Any form on an unlike site or along an unlike bond wasn't strained, though it can lie close in energy and have slopes of the other sign.", "notes": [], "host_crystal": {"space_group": "Ia-3", "a_b_c_Å": {"HSE06": [10.139, 10.139, 10.139], "DD-r²SCAN": [10.079, 10.079, 10.079], "r²SCAN": [10.157, 10.157, 10.157]}, "volume_per_atom_Å3": {"HSE06": 13.03, "DD-r²SCAN": 12.8, "r²SCAN": 13.1}, "bulk_modulus_GPa": {"HSE06": 171, "DD-r²SCAN": 186, "r²SCAN": 169}, "elastic_constants_in_HSE06_GPa": {"C11": 260, "C12": 127, "C44": 67}, "band_gap_eV": {"HSE06": 2.64, "DD-r²SCAN": 3.67, "r²SCAN": 1.67}, "gap_under_pressure_meV_per_GPa": {"HSE06": 37.1, "DD-r²SCAN": 35.6, "r²SCAN": 33.7}, "dipole_to_add_per_unit_charge_for_the_conduction_band_in_HSE06_eV": [6.3, 6.3, 6.3, 0.0, 0.0, 0.0]}, "states": [{"charge": 1, "net_spin_μB": 0, "structure_in_HSE06": {"point_group_within_0.1_Å": "2", "in_words": "One Zr has 6 O at 2.06 to 2.19 Å, and lies on a site of In, which in the perfect crystal has 6 neighbours at a mean 2.19 Å.", "nearest_atoms_Å": ["Zr 0.00 0.00 0.00", "O 1.51 -1.07 -0.92", "O 1.51 1.07 0.92", "O -0.71 -1.50 1.27", "O -0.71 1.50 -1.27", "O -1.19 -1.17 -1.41", "O -1.19 1.17 1.41"]}, "Bader_charges_and_volumes_in_HSE06": "Zr +2.71 e and 10.4 Å³; the perfect host's In +1.97 e and 12.1 Å³; the perfect host's O -1.32 e and 13.6 Å³", "elastic_dipole_eV": {"HSE06": [-0.6, -0.4, -1.0, 0.5, 0.0, 0.0], "DD-r²SCAN": [-0.1, 0.1, -0.6, 0.5, 0.0, 0.0], "r²SCAN": [-0.2, 0.0, -0.7, 0.5, 0.0, 0.0]}, "relaxation_volume_Å3": {"HSE06": -0.6, "DD-r²SCAN": -0.2, "r²SCAN": -0.3}, "relaxation_volume_with_the_Fermi_level_at_the_conduction_band_Å3": {"HSE06": 5.3, "DD-r²SCAN": 5.5, "r²SCAN": 5.1}, "slopes_of_the_formation_energy": {"meV_per_%_of_biaxial_strain": {"(0 0 1)": {"HSE06": 0, "DD-r²SCAN": -5, "r²SCAN": -5}, "(0 1 0)": {"HSE06": 12, "DD-r²SCAN": 8, "r²SCAN": 9}, "(1 0 0)": {"HSE06": 9, "DD-r²SCAN": 3, "r²SCAN": 5}}, "meV_per_%_of_strain_under_uniaxial_stress": {"[1 1 0], [1 -1 0]": {"HSE06": 0, "DD-r²SCAN": -2, "r²SCAN": -2}, "[1 0 -1], [1 0 1]": {"HSE06": 4, "DD-r²SCAN": 3, "r²SCAN": 3}, "[0 1 -1]": {"HSE06": 9, "DD-r²SCAN": 7, "r²SCAN": 9}, "[0 1 1]": {"HSE06": -3, "DD-r²SCAN": -5, "r²SCAN": -5}}}}], "agreement_of_the_methods": "Each of the defect's volumes and slopes has 3 methods. Of the 4 that aren't close to zero, they agree on every sign, and their range is a median 27% of the largest size.", "series_in_HSE06": {"hydrostatic_pressure": {"volume_change_%": [-1.5, 0.0, 1.5], "pressure_GPa": [2.66, 0.0, -2.47], "band_gap_eV": [2.734, 2.637, 2.543], "charge_+1": {"change_in_formation_energy_meV": [-9, 0, 11], "the_same_at_the_conduction_band_meV": [87, 0, -84], "mean_distance_from_Zr_to_its_6_nearest_O_Å": [2.106, 2.114, 2.121]}}, "biaxial_strain_on_(0 0 1)_unless_another_is_named": {"strain_%": [-2.0, -1.0, 0.0, 1.0, 2.0], "stress_GPa": [-5.54, -2.7, 0.0, 2.56, 4.99], "volume_change_per_unit_strain": 1.02, "band_gap_eV": [2.72, 2.685, 2.637, 2.558, 2.467], "rise_of_the_valence_top_beyond_its_mean_slope_meV": [38, 15, 0, 13, 33], "charge_+1": {"plane": ["(0 1 0)", "(0 1 0)", null, "(0 0 1)", "(0 0 1)"], "change_in_formation_energy_meV": [13, 3, 0, 12, 30], "the_same_at_the_conduction_band_meV": [95, 50, 0, -68, -141], "mean_distance_from_Zr_to_its_6_nearest_O_Å": [2.103, 2.109, 2.114, 2.118, 2.123]}}, "uniaxial_stress_along_[1 1 0]_unless_another_is_named": {"strain_%": [-1.0, 0.0, 1.0], "stress_GPa": [-1.81, 0.0, 1.74], "volume_change_per_unit_strain": 0.35, "band_gap_eV": [2.654, 2.637, 2.612], "rise_of_the_valence_top_beyond_its_mean_slope_meV": [5, 0, 3], "charge_+1": {"direction": ["[0 1 -1]", null, "[0 1 1]"], "change_in_formation_energy_meV": [-4, 0, 0], "the_same_at_the_conduction_band_meV": [13, 0, -26], "mean_distance_from_Zr_to_its_6_nearest_O_Å": [2.113, 2.114, 2.116]}}}, "run_times": ["HSE06 relaxation and search for lower states of the perfect supercell, in the DFT code (160 atoms): 33 s on one H200.", "HSE06 relaxation and search for lower states, in the DFT code (160 atoms): 1,983 s on 16 vCPUs (AMD EPYC 9755).", "HSE06 relaxations and searches for lower states under strain of the perfect supercell, in the DFT code (160 atoms): 53 s on one H100.", "HSE06 relaxations and searches for lower states under strain of the perfect supercell, in the DFT code, 4 runs (160 atoms): 51 to 116 s each on one H200.", "HSE06 relaxations and searches for lower states under strain, in the DFT code (160 atoms): 10,196 s on 16 vCPUs (Intel Xeon 6975P-C).", "DD-r²SCAN relaxation and search for lower states of the perfect supercell, in the DFT code (160 atoms): 50 s on one H100.", "DD-r²SCAN relaxation and search for lower states, in the DFT code (160 atoms): 1,176 s on 16 vCPUs (AMD EPYC).", "r²SCAN relaxation and search for lower states of the perfect supercell, in the DFT code (160 atoms): 91 s on 16 vCPUs (AMD EPYC).", "r²SCAN relaxation and search for lower states, in the DFT code (160 atoms): 104 s on 16 vCPUs (AMD EPYC)."]}